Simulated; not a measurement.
{"property": "local vibrational modes of a defect", "host": "polar orthorhombic HfO₂", "formula": "HfO2", "defect": "Si on a site of Hf", "symbol": "Si_Hf", "charge": "-1", "space_group_of_the_host": "Pca2_1", "series": ["Local modes of an atom on a site of Hf in polar orthorhombic HfO₂", "Local modes of Si_Hf in polar orthorhombic HfO₂, by charge", "Local modes of Si_Hf(-1) across hosts"], "method": "Every value is calculated by DFT, and not measured, in the plane-wave PAW program VASP 6.6.1, and is in the meta-GGA r²SCAN unless it's under another method's name. The cell has 96 sites, on the lattice of r²SCAN in our DFT code, with one mean-value k-point, a cutoff of 500 eV and the PAW files Hf_sv_GW, O_GW_new and Si. Its charge has a uniform background, and its forces no correction for that. Each run began with a rough one in PBEsol, from neutral atoms, whose mismatch in charge can set off a BRMIX warning there. The form and spin that it starts from were the lowest at this charge in HSE06, in a search of many sites, shapes and spins in our DFT code, on an earlier build, in which this charge is stable for some Fermi levels. That leaves out states whose carrier spreads into the host's bands. Such a search misses a lower form in about 4% of cases. r²SCAN relaxed that start, and moved the light atom (Si#1) by ±0.02 Å along three axes. The other force constants began as the perfect supercell's in r²SCAN, with guessed springs for new bonds. Those that a local mode needs were then calculated, by further moves along it, until at least 95% of it lay along calculated moves. That analysis is by our own code. To compare methods, the screened hybrid HSE06 and the GGAs PBEsol and RPBE were each set to relax the defect in that cell, and to move it there along the highest of those modes, up to three (only the highest of a degenerate set), allowing for a small change in their shape. All keep that one lattice. Each method's own would change its values. There is no dispersion term, spin–orbit coupling, temperature or zero-point expansion of the lattice.", "lab_check": "For modes of heavier atoms, r²SCAN passed a check against 45 measured lines in semiconductors, with none in an oxide. It found no mode for one. Its harmonic values of the rest were 2.0% off on average and 9% at worst, and its changes between defects in one host were 8% off, with the right sign in 269 of the 270 that were over 3%. HSE06 was about 2% off, and PBEsol and RPBE 3 to 4% too low. Over both H and heavier atoms, 45 isotope shifts were 4.6% off. Most of the measured lines were read in abstracts, reviews and tables, and no mode in a gap of the host's bands was among them.", "known_error": "In 95 defects in oxides, nitrides and other crystals with wide gaps, a cell of about twice this size changed local modes by 0.5% on average and 2.6% at most, but for one that relaxed otherwise. A 2×2×2 k-mesh changed those of about 120 defects by 0.2% on average and 3% at most. Harder PAW files at 950 eV changed 115 defects' modes by 0.5% on average and 7% at most. Moving every atom changed three defects' by at most 0.2%. A mode near a band's edge can count as local in one cell and not in another, and one can be missed if it's weakly localised, above all in a gap, or if it lies mostly on a displaced neighbour. Under 1,000 cm⁻¹ HSE06's values, which come from its forces, are now and then rough. ", "definitions": "A local mode here lies outside the perfect crystal's phonon bands (over 1% above their top, or in a gap and 2.5% clear of them), and has at least 30% of its kinetic energy on the light atoms and their neighbours. The defect's other atoms may have modes of their own, which are given apart, and only where they were calculated and lie over 2% above the bands. The point group is that of the atoms within about 3 Å of the defect, to 0.05 Å. Modes that it makes degenerate are given as one, at their mean, since the cell's shape and its k-points can split them, and can lower the point group too. Wavenumbers are harmonic unless they're called anharmonic, and are for each element's commonest isotope. Whether a mode shows in infrared absorption or Raman scattering isn't calculated. A light atom's force constants and own wavenumbers are with every other atom held, along its three principal axes, and aren't lines of a spectrum. Its quartiles are those of the wavenumbers among which its kinetic energy along that axis is shared once all atoms move. Inside the host's bands these are rough, since they rest mostly on the perfect crystal's force constants, and are no sharp lines. A small v is a vacancy.", "notes": ["In the search this charge was stable over less than 0.15 eV of Fermi levels in HSE06, so it may not occur in equilibrium."], "structure_in_r²SCAN": {"shape": "One Si lies 0.61 Å from a 7-fold site of Hf, with 3 O at 1.68 to 1.71 Å.", "point_group": "C1", "atoms_Å": {"Si#1": "0.000 0.000 0.000", "O#2": "-0.979 1.172 -0.690", "O#3": "0.319 0.486 1.592", "O#4": "1.488 0.412 -0.738"}, "largest_force_left_eV/Å": 0.005}, "electrons_in_r²SCAN": {"net_spin_μB": 1, "moments_in_the_atoms'_spheres_μB": {"Si#1": 0.35, "O#2": 0.06}, "least_gap_within_one_spin_at_the_k_point_eV": 2.23, "energies_of_other_net_spins_above_it_unrelaxed_eV": {"3 μB": 5.04}}, "top_of_the_host's_phonon_bands_in_r²SCAN": "786 cm⁻¹, from the force constants of a perfect cell of 144 sites. Those lack the long-range field of the longest longitudinal optical waves, which may lie higher, or in a gap. Without that field a gap among the optical bands can also close, and a mode in it then isn't listed.", "local_modes": [{"r²SCAN_wavenumber_cm⁻¹": 828, "degeneracy": 1, "lies": "5% above the host's phonon bands, but so near them that the longest longitudinal optical waves, which the cell lacks, may reach it", "motion": "It mainly stretches O#2–Si#1.", "shares_of_its_kinetic_energy": {"O#2": 0.61, "Si#1": 0.19}, "moves_for_a_longest_of_1": {"Si#1": "0.24 -0.29 0.19", "O#2": "-0.64 0.69 -0.35", "O#3": "-0.04 0.06 0.04", "O#4": "0.14 0.05 -0.06"}, "changes_of_bonds_with_those_moves": {"Si#1–O#2": 1.42, "Si#1–O#4": 0.1}, "isotopes_in_r²SCAN": [{"change": "³⁰Si in place of ²⁸Si at Si#1", "wavenumber_cm⁻¹": 823, "shift_cm⁻¹": -5.1}, {"change": "¹⁸O in place of ¹⁶O at O#2", "wavenumber_cm⁻¹": 801, "shift_cm⁻¹": -27.0}], "by_method_cm⁻¹": {"r²SCAN": 828, "HSE06": 838, "PBEsol": 773, "RPBE": 781}, "methods'_range_as_%_of_their_mean": 8.0}], "light_atoms_in_r²SCAN": [{"atom": "Si#1", "neighbours_Å": {"O#2": 1.676, "O#3": 1.695, "O#4": 1.712}, "principal_axes": [{"axis": "-0.59 0.22 -0.77", "force_constant_eV/Å²": 30.0, "own_wavenumber_cm⁻¹": 540, "quartiles_cm⁻¹": [300, 400, 770]}, {"axis": "-0.68 0.37 0.63", "force_constant_eV/Å²": 24.9, "own_wavenumber_cm⁻¹": 492, "quartiles_cm⁻¹": [310, 350, 660]}, {"axis": "-0.42 -0.90 0.07", "force_constant_eV/Å²": 18.3, "own_wavenumber_cm⁻¹": 422, "quartiles_cm⁻¹": [270, 360, 430]}]}], "bonds_by_method_Å": {"mean from Si#1 to O#2, O#3 and O#4": {"r²SCAN": 1.694, "HSE06": 1.688, "PBEsol": 1.719, "RPBE": 1.724}}, "host_crystal": {"primitive_cell_Å": ["0.0000 5.0301 0.0000", "0.0000 0.0000 5.0588", "5.2461 0.0000 0.0000"], "supercell_matrices": {"96 sites": [[0, 0, 2], [1, 2, 0], [-2, 0, 1]]}}, "run_times": ["r²SCAN relaxation, force constants and local modes, in VASP, in the small cell (96 atoms): 5,115 s on 32 vCPUs (AMD EPYC).", "HSE06 relaxation and displacements, in VASP, in the small cell (96 atoms): 9,251 s on 32 vCPUs (AMD EPYC).", "PBEsol relaxation and displacements, in VASP, in the small cell (96 atoms): 1,447 s on 32 vCPUs (AMD EPYC).", "RPBE relaxation and displacements, in VASP, in the small cell (96 atoms): 1,524 s on 32 vCPUs (Intel Xeon).", "r²SCAN single point at another spin, in VASP, in the small cell (96 atoms): 294 s on 32 vCPUs (AMD EPYC)."]}